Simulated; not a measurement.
{"material": "Cmcm TaB(010) on R3m BaTiO₃(11-20)", "family": "metals on semiconductors and insulators", "design": {"substrate": "BaTiO3 R3m", "film": "TaB", "fit": 1}, "method": "One abrupt interface between two stoichiometric slabs in vacuum, at 0 K, with the film strained to the substrate. Indices are on the axes of each space group's standard setting. Each crystal was relaxed beforehand in r²SCAN+rVV10 in VASP. The learned potential PET-MAD ranked its faces and endings, and with D3 chose the arrangement, and but for magnetic metals and some other magnets set the film's thinning and inner displacements and each slab's far face, which DFT holds as they are. r²SCAN+rVV10 in our DFT code (PAW, 480 eV, dipole correction) relaxed up to 6 Å on each side of the interface, and the same atoms of each slab alone, for up to three pairs of endings. The values are those of the pair with the highest work of separation less the cost of its two cuts, which is the potential's less what the bare slabs gain in DFT. Band edges are those of the unstrained bulk crystals in HSE06, plus any spin–orbit shift from r²SCAN in VASP, lined up by the atoms' potentials in each slab's middle, and followed to the interface along any field there.", "check_against_measurements": {"summary": "The barriers were compared with published measurements on 249 pairs, whatever face was measured and with a pair's two barriers related by its measured gap, and were 0.45 eV off for electrons and 0.53 for holes (root mean square), with the largest misses on wide gaps. Their differences between two substrates under one metal beat predicting none, though for electrons only narrowly without the gaps of over 5 eV, but those between two metals on one substrate didn't: they were 0.44 eV off against 0.38, though 70% of those measured at 0.2 eV or more had the right sign. The works were compared with those of 62 pairs, mostly from liquid drops on ceramics or glass and then raised by 28% (the median by which the solid metals' calculated surface energies exceed their liquids' measured surface tensions), and were 0.76 J/m² too high on average, most of all on nitrides, SiC and diamond, and their differences were worse than predicting none (1.04 against 0.54 J/m²). The dipole is unchecked. Where two metals' barriers were calculated to differ by 0.65 eV or more, the measured difference was typically a third of that, so a ranking of metals is the calculation's, and may not hold in real contacts. The 25 electron barriers that were calculated at 0.6 eV or less, with 1.5 eV or more for holes, were 0.5 eV too low on average. About a fifth of the library was added after this comparison: most of its magnets, ordered alloys and semimetals, every crystal of over 24 atoms, and those with Pr, Nd or a noble gas. Eleven electron barriers with those metals, seven of them Cr's, were then 0.77 eV off, or 0.43 without Cr on BN, which was 2.2 eV too low. Three more were stopped unfinished.", "properties": {"electron barrier": {"bar": "missed, with an error in a change of substrate of 0.63 eV, against a bar of 0.40 and 1.31 for predicting no change", "least_change_taken_as_resolved": "0.65 eV"}, "hole barrier": {"bar": "missed, with an error in a change of substrate of 0.80 eV, against a bar of 0.40 and 1.71 for predicting no change", "least_change_taken_as_resolved": "0.8 eV"}}, "failed": {"a barrier's change between two metals on one substrate": "an error of 0.44 eV, against a bar of 0.40 and 0.38 for predicting no change", "work of separation": "an error in a change of 1.04 J/m², against a bar of 0.45 and 0.54 for predicting no change"}}, "known_limit": "Against measurements of liquid metals on crystals with a gap, this method's works of separation did worse than predicting no change. They are those of ideal, clean faces, and can be many times the measured ones, above all on diamond, SiC and nitrides.", "warnings": ["Nothing tests how far the two crystals would react in time, or whether this interface could be grown. Other faces, endings or oxygen contents can give very different values."], "caution": "Some of these results are doubtful; see the notes after them.", "substrate": {"formula": "BaTiO3", "space_group": "R3m", "lattice_lengths_A": [5.654, 5.654, 6.944], "face": "(11-20)", "cells_in_the_ending": 1, "outer_planes_before_relaxing": "O, BaTiO at 1.4 Å, O₂ at 2.8 Å (the cut goes through a plane of O₂, and leaves it partly filled, with O)", "on_the_relaxed_bare_face": "each element's outermost atom lies at a depth of 0.0 Å for O, 1.0 Å for Ba and 1.2 Å for Ti", "hse06_gap_eV": 3.67, "r2scan_rvv10_gap_without_spin_orbit_coupling_eV": 2.6, "spin_orbit_coupling_included": true, "bare_ionisation_energy_eV": 7.01, "bare_electron_affinity_eV": 3.35}, "film": {"formula": "TaB", "space_group": "Cmcm", "lattice_lengths_A": [3.273, 8.664, 3.15], "face": "(010)", "cells_in_the_ending": 1, "outer_planes_before_relaxing": "Ta, B at 0.7 Å, B at 1.8 Å, Ta at 2.5 Å", "on_the_relaxed_bare_face": "each element's outermost atom lies at a depth of 0.0 Å for Ta and 0.8 Å for B", "note": "The lattice lengths are the unstrained crystal's, and the bare levels the strained film's.", "bare_work_function_eV": 4.54}, "fit": "9 cells of TaB(010) on 4 of BaTiO₃(11-20), with [100] along [1-100], in 90.7 Å² and 248 atoms; the film is strained by −0.3% and −2.0% in the plane and +0.8% along its normal", "values": {"electron_barrier_eV": 0.3, "hole_barrier_eV": 3.36, "work_of_separation_J_per_m2": 2.74, "shortest_distance_across_A": 1.9, "interface_dipole_eV": 0.89}, "standard_errors": {"electron_barrier_eV": 0.2, "hole_barrier_eV": 0.2, "interface_dipole_eV": 0.2}, "definitions": {"electron_barrier_eV": "The substrate's conduction edge less the Fermi level.", "hole_barrier_eV": "The Fermi level less the substrate's valence edge.", "work_of_separation_J_per_m2": "The energy to part the interface into two relaxed slabs, with the film still strained.", "shortest_distance_across_A": "The shortest distance between an atom of the substrate and one of the film.", "interface_dipole_eV": "How far joining raises the film's levels against the substrate's, from where a common vacuum level puts them.", "standard_errors": "Rough allowances for tied endings, a field in a slab, charge in r²SCAN's bands or a semimetal's gap on the k-mesh. They aren't statistical, and leave out the method's own error."}, "search": ["the learned potential PET-MAD, with D3's dispersion, relaxed 32 placings of 2 pairs of endings, and has a work of separation of 2.57 J/m² for this one", "BaTiO₃ ends, before relaxing and in one cell of its face, in O, BaTiO at 1.4 Å, O₂ at 2.8 Å (the cut goes through a plane of O₂, and leaves it partly filled, with O)", "TaB ends, before relaxing and in one cell of its face, in Ta, B at 0.7 Å, B at 1.8 Å, Ta at 2.5 Å"], "other_endings": ["in the same DFT with TaB ending in B, Ta at 0.7 Å, Ta at 2.5 Å, which ranks 1.47 J/m² behind: electron barrier 0.20 eV, hole barrier 3.47 eV, dipole +1.36 eV and work of separation 1.30 J/m², with a bare work function of 4.90 eV for TaB and Ta–O nearest across (its joined cell's furthest atom, of O, moved 0.94 Å; less sure, for charge in r²SCAN's own bands)"], "bonding": "shortest distance across 1.90 Å (Ta–O, the film's atom first); contacts within 1.17 times their covalent radii and 0.7 Å of both atoms' shortest: Ta–O 12.1 per nm² at 1.90–2.40 Å, B–Ti 1.1 per nm² at 2.81 Å", "structure": {"cell_A": [[-7.988, 5.664, 0.0], [-8.018, -5.664, 0.0], [0.0, 0.0, 46.08]], "symbols": "O Ba Ti O O O Ba Ti O O O Ba Ti O O O Ba Ti O O O Ba Ti O O O Ba Ti O O O Ba Ti O O O Ba Ti O O O Ba Ti O O O Ba Ti O O O Ba Ti O O O Ba Ti O O O Ba Ti O O O Ba Ti O O O Ba Ti O O O Ba Ti O O O Ba Ti O O O Ba Ti O O O Ba Ti O O O Ba Ti O O O Ba Ti O O O Ba Ti O O O Ba Ti O O O Ba Ti O O O Ba Ti O O O Ba Ti O O O Ba Ti O O O Ba Ti O O Ta B B Ta Ta B B Ta Ta B B Ta Ta B B Ta Ta B B Ta Ta B B Ta Ta B B Ta Ta B B Ta Ta B B Ta Ta B B Ta Ta B B Ta Ta B B Ta Ta B B Ta Ta B B Ta Ta B B Ta Ta B B Ta Ta B B Ta Ta B B Ta Ta B B Ta Ta B B Ta Ta B B Ta Ta B B Ta Ta B B Ta Ta B B Ta Ta B B Ta Ta B B Ta Ta B B Ta", "substrate_atoms": 140, "positions_from_the_learned_potential_A": [[-2.04, -1.43, 6.95], [-8.01, 5.64, 7.98], [-10.0, 3.03, 8.21], [-8.04, 2.67, 8.13], [-10.03, 4.16, 9.62], [-10.05, 1.24, 9.47], [-8.0, 2.82, 10.98], [-9.95, 0.08, 10.93], [-0.08, -0.05, 10.93], [-10.04, 1.34, 12.35], [-10.04, 4.17, 12.38], [-7.99, 5.66, 13.78], [-9.96, 2.89, 13.78], [-8.06, 2.77, 13.78], [-10.04, 4.17, 15.17], [-10.04, 1.34, 15.21], [-8.0, 2.83, 16.61], [-9.97, 0.05, 16.61], [-8.06, 5.6, 16.61], [-10.04, 1.34, 18.0], [-10.04, 4.17, 18.04], [-7.99, 5.66, 19.43], [-9.96, 2.89, 19.43], [-8.06, 2.77, 19.43], [-2.05, -1.41, 20.79], [-10.0, 1.39, 21.0], [-8.04, 2.74, 22.38], [-10.05, -0.12, 22.23], [-0.04, 0.01, 22.2], [-10.07, 1.42, 24.11], [-2.05, -1.34, 23.43], [-8.14, 5.33, 24.97], [-10.06, 2.28, 25.78], [-8.03, 2.53, 25.8], [-2.29, -1.55, 26.06], [-6.03, 4.23, 6.95], [-12.02, -0.02, 7.98], [-6.0, 3.03, 8.21], [-4.04, 2.67, 8.13], [-6.03, 4.16, 9.62], [-6.05, 1.24, 9.47], [-4.0, 2.82, 10.98], [-5.95, 0.08, 10.93], [-12.08, -0.05, 10.93], [-6.04, 1.34, 12.35], [-6.03, 4.17, 12.38], [-12.01, -0.0, 13.78], [-5.96, 2.89, 13.78], [-4.06, 2.77, 13.78], [-6.03, 4.17, 15.17], [-6.04, 1.34, 15.21], [-4.0, 2.83, 16.61], [-5.96, 0.05, 16.61], [-12.07, -0.06, 16.61], [-6.04, 1.34, 18.0], [-6.03, 4.17, 18.04], [-12.01, -0.0, 19.43], [-5.96, 2.89, 19.43], [-4.06, 2.77, 19.43], [-6.01, 4.24, 20.81], [-6.06, 1.39, 20.98], [-4.04, 2.77, 22.31], [-6.03, -0.05, 22.17], [-11.98, -0.01, 22.29], [-6.02, 1.46, 24.07], [-6.04, 4.28, 23.47], [-12.09, -0.23, 24.94], [-5.93, 2.53, 25.63], [-3.9, 2.66, 25.6], [-14.09, -1.27, 26.09], [-10.04, -1.43, 6.95], [-8.02, -0.02, 7.98], [-10.02, -2.63, 8.21], [-8.06, -3.0, 8.13], [-10.05, -1.51, 9.62], [-2.04, 1.24, 9.47], [-8.01, -2.84, 10.98], [-1.94, 0.08, 10.93], [-8.08, -0.05, 10.93], [-2.04, 1.34, 12.35], [-10.05, -1.49, 12.38], [-8.01, -0.0, 13.78], [-9.97, -2.78, 13.78], [-8.08, -2.89, 13.78], [-10.05, -1.49, 15.17], [-2.04, 1.34, 15.21], [-8.01, -2.84, 16.61], [-1.96, 0.05, 16.61], [-8.07, -0.06, 16.61], [-2.04, 1.34, 18.0], [-10.05, -1.49, 18.04], [-8.01, -0.0, 19.43], [-9.97, -2.78, 19.43], [-8.08, -2.89, 19.43], [-10.02, -1.41, 20.87], [-10.08, -4.2, 20.88], [-8.02, -2.91, 22.23], [-2.0, -0.08, 22.17], [-7.99, -0.02, 22.35], [-9.95, -4.23, 23.89], [-9.96, -1.49, 23.68], [-7.99, -0.12, 25.01], [-9.97, -2.91, 25.22], [-7.93, -3.06, 26.02], [-10.17, -1.34, 26.38], [-6.04, -1.43, 6.95], [-4.02, -0.02, 7.98], [-6.01, -2.63, 8.21], [-12.05, 2.67, 8.13], [-6.05, -1.51, 9.62], [-14.05, 1.24, 9.47], [-12.0, 2.82, 10.98], [-13.95, 0.08, 10.93], [-4.08, -0.05, 10.93], [-14.04, 1.34, 12.35], [-6.05, -1.49, 12.38], [-4.0, -0.0, 13.78], [-5.97, -2.78, 13.78], [-12.07, 2.77, 13.78], [-6.05, -1.49, 15.17], [-14.04, 1.34, 15.21], [-12.0, 2.83, 16.61], [-13.97, 0.05, 16.61], [-4.07, -0.06, 16.61], [-14.04, 1.34, 18.0], [-6.05, -1.49, 18.04], [-4.0, -0.0, 19.43], [-5.97, -2.78, 19.43], [-12.07, 2.77, 19.43], [-6.04, -1.41, 20.88], [-6.03, -4.22, 20.9], [-11.97, 2.75, 22.3], [-14.08, -0.1, 22.22], [-4.09, 0.02, 22.27], [-6.16, -4.27, 23.94], [-5.99, -1.57, 23.77], [-3.97, -0.09, 24.9], [-6.04, -2.87, 25.17], [-12.3, 2.3, 25.83], [-6.0, -1.04, 26.38], [-13.28, 0.52, 39.13], [-15.5, 0.2, 38.34], [-6.62, -4.2, 37.38], [-8.84, -4.52, 36.61], [-6.62, -4.2, 34.79], [-8.84, -4.51, 34.05], [-13.27, 0.52, 33.02], [-15.5, 0.2, 32.27], [-13.27, 0.51, 30.45], [-15.5, 0.22, 29.69], [-6.61, -4.2, 28.73], [-8.82, -4.39, 27.89], [-7.95, -3.26, 39.13], [-10.17, -3.57, 38.34], [-9.28, -2.31, 37.38], [-11.5, -2.63, 36.61], [-9.28, -2.31, 34.79], [-11.5, -2.63, 34.05], [-7.95, -3.26, 33.02], [-10.18, -3.57, 32.27], [-7.95, -3.26, 30.47], [-10.18, -3.58, 29.68], [-9.27, -2.32, 28.8], [-11.4, -2.68, 27.74], [-10.61, -1.37, 39.13], [-12.83, -1.68, 38.34], [-11.94, -0.42, 37.38], [-14.17, -0.74, 36.61], [-11.94, -0.42, 34.79], [-14.17, -0.74, 34.05], [-10.61, -1.37, 33.02], [-12.84, -1.68, 32.27], [-10.62, -1.37, 30.44], [-12.82, -1.71, 29.63], [-11.95, -0.42, 28.69], [-14.16, -0.72, 27.94], [-1.72, -0.11, 39.13], [-3.94, -0.42, 38.34], [-3.05, 0.83, 37.38], [-5.27, 0.52, 36.61], [-3.05, 0.84, 34.79], [-5.27, 0.52, 34.05], [-1.72, -0.11, 33.02], [-3.94, -0.42, 32.27], [-1.71, -0.1, 30.44], [-3.95, -0.41, 29.71], [-3.07, 0.84, 28.65], [-5.38, 0.42, 27.88], [-4.38, 1.78, 39.13], [-6.6, 1.46, 38.34], [-5.71, 2.72, 37.38], [-7.93, 2.41, 36.61], [-5.71, 2.72, 34.79], [-7.93, 2.41, 34.05], [-4.38, 1.78, 33.02], [-6.6, 1.47, 32.26], [-4.38, 1.78, 30.42], [-6.6, 1.45, 29.67], [-5.69, 2.69, 28.66], [-7.93, 2.33, 27.87], [-7.04, 3.67, 39.13], [-9.26, 3.35, 38.34], [-8.37, 4.61, 37.38], [-2.61, -1.37, 36.61], [-8.37, 4.61, 34.79], [-2.61, -1.37, 34.05], [-7.04, 3.67, 33.02], [-9.26, 3.36, 32.27], [-7.03, 3.66, 30.42], [-9.25, 3.35, 29.68], [-8.35, 4.63, 28.68], [-2.57, -1.32, 27.97], [-11.49, 3.04, 39.13], [-5.72, -2.94, 38.34], [-4.83, -1.68, 37.38], [-7.05, -2.0, 36.61], [-4.83, -1.68, 34.79], [-7.06, -2.0, 34.05], [-11.49, 3.04, 33.02], [-5.72, -2.94, 32.28], [-11.48, 3.03, 30.46], [-5.72, -2.95, 29.71], [-4.8, -1.72, 28.79], [-7.03, -2.05, 27.87], [-6.16, -0.74, 39.13], [-8.39, -1.05, 38.34], [-7.49, 0.2, 37.38], [-9.72, -0.11, 36.61], [-7.49, 0.21, 34.79], [-9.72, -0.11, 34.05], [-6.16, -0.74, 33.02], [-8.39, -1.05, 32.28], [-6.17, -0.74, 30.46], [-8.39, -1.06, 29.7], [-7.54, 0.18, 28.72], [-9.78, -0.1, 27.91], [-8.83, 1.15, 39.13], [-11.05, 0.83, 38.34], [-10.16, 2.09, 37.38], [-12.38, 1.78, 36.61], [-10.16, 2.1, 34.79], [-12.38, 1.78, 34.05], [-8.83, 1.15, 33.02], [-11.05, 0.83, 32.27], [-8.83, 1.15, 30.44], [-11.06, 0.85, 29.67], [-10.16, 2.13, 28.66], [-12.39, 1.81, 27.87]], "relaxed_positions_A": [[-2.04, -1.43, 6.95], [-8.01, 5.64, 7.98], [-10.0, 3.03, 8.21], [-8.04, 2.67, 8.13], [-10.03, 4.16, 9.62], [-10.05, 1.24, 9.47], [-8.0, 2.82, 10.98], [-9.95, 0.08, 10.93], [-0.08, -0.05, 10.93], [-10.04, 1.34, 12.35], [-10.04, 4.17, 12.38], [-7.99, 5.66, 13.78], [-9.96, 2.89, 13.78], [-8.06, 2.77, 13.78], [-10.04, 4.17, 15.17], [-10.04, 1.34, 15.21], [-8.0, 2.83, 16.61], [-9.97, 0.05, 16.61], [-8.06, 5.6, 16.61], [-10.04, 1.34, 18.0], [-10.04, 4.17, 18.04], [-7.99, 5.66, 19.43], [-9.96, 2.89, 19.43], [-8.06, 2.77, 19.43], [-2.05, -1.42, 20.78], [-9.99, 1.39, 20.99], [-8.03, 2.75, 22.39], [-10.03, -0.06, 22.22], [-0.04, 0.0, 22.18], [-10.05, 1.35, 24.07], [-2.05, -1.36, 23.42], [-8.12, 5.31, 24.93], [-10.08, 2.24, 25.81], [-8.02, 2.55, 25.77], [-2.27, -1.54, 26.07], [-6.03, 4.23, 6.95], [-12.02, -0.02, 7.98], [-6.0, 3.03, 8.21], [-4.04, 2.67, 8.13], [-6.03, 4.16, 9.62], [-6.05, 1.24, 9.47], [-4.0, 2.82, 10.98], [-5.95, 0.08, 10.93], [-12.08, -0.05, 10.93], [-6.04, 1.34, 12.35], [-6.03, 4.17, 12.38], [-12.01, -0.0, 13.78], [-5.96, 2.89, 13.78], [-4.06, 2.77, 13.78], [-6.03, 4.17, 15.17], [-6.04, 1.34, 15.21], [-4.0, 2.83, 16.61], [-5.96, 0.05, 16.61], [-12.07, -0.06, 16.61], [-6.04, 1.34, 18.0], [-6.03, 4.17, 18.04], [-12.01, -0.0, 19.43], [-5.96, 2.89, 19.43], [-4.06, 2.77, 19.43], [-6.01, 4.24, 20.79], [-6.06, 1.4, 20.98], [-4.04, 2.78, 22.29], [-6.02, -0.04, 22.19], [-11.98, -0.03, 22.27], [-6.01, 1.41, 24.05], [-6.04, 4.27, 23.45], [-12.08, -0.24, 24.9], [-5.95, 2.47, 25.68], [-3.87, 2.67, 25.57], [-14.05, -1.29, 26.09], [-10.04, -1.43, 6.95], [-8.02, -0.02, 7.98], [-10.02, -2.63, 8.21], [-8.06, -3.0, 8.13], [-10.05, -1.51, 9.62], [-2.04, 1.24, 9.47], [-8.01, -2.84, 10.98], [-1.94, 0.08, 10.93], [-8.08, -0.05, 10.93], [-2.04, 1.34, 12.35], [-10.05, -1.49, 12.38], [-8.01, -0.0, 13.78], [-9.97, -2.78, 13.78], [-8.08, -2.89, 13.78], [-10.05, -1.49, 15.17], [-2.04, 1.34, 15.21], [-8.01, -2.84, 16.61], [-1.96, 0.05, 16.61], [-8.07, -0.06, 16.61], [-2.04, 1.34, 18.0], [-10.05, -1.49, 18.04], [-8.01, -0.0, 19.43], [-9.97, -2.78, 19.43], [-8.08, -2.89, 19.43], [-10.01, -1.41, 20.87], [-10.08, -4.2, 20.86], [-8.02, -2.9, 22.2], [-2.0, -0.08, 22.17], [-8.0, -0.04, 22.33], [-9.94, -4.27, 23.88], [-9.94, -1.55, 23.72], [-7.99, -0.12, 24.98], [-9.99, -2.9, 25.14], [-7.96, -3.1, 26.03], [-10.18, -1.35, 26.39], [-6.04, -1.43, 6.95], [-4.02, -0.02, 7.98], [-6.01, -2.63, 8.21], [-12.05, 2.67, 8.13], [-6.05, -1.51, 9.62], [-14.05, 1.24, 9.47], [-12.0, 2.82, 10.98], [-13.95, 0.08, 10.93], [-4.08, -0.05, 10.93], [-14.04, 1.34, 12.35], [-6.05, -1.49, 12.38], [-4.0, -0.0, 13.78], [-5.97, -2.78, 13.78], [-12.07, 2.77, 13.78], [-6.05, -1.49, 15.17], [-14.04, 1.34, 15.21], [-12.0, 2.83, 16.61], [-13.97, 0.05, 16.61], [-4.07, -0.06, 16.61], [-14.04, 1.34, 18.0], [-6.05, -1.49, 18.04], [-4.0, -0.0, 19.43], [-5.97, -2.78, 19.43], [-12.07, 2.77, 19.43], [-6.03, -1.4, 20.87], [-6.02, -4.21, 20.88], [-11.98, 2.76, 22.3], [-14.07, -0.09, 22.21], [-4.08, 0.01, 22.26], [-6.16, -4.29, 23.93], [-6.01, -1.6, 23.77], [-3.97, -0.11, 24.89], [-6.04, -2.91, 25.17], [-12.26, 2.31, 25.78], [-6.03, -1.06, 26.37], [-13.29, 0.5, 39.14], [-15.51, 0.18, 38.35], [-6.63, -4.23, 37.4], [-8.85, -4.54, 36.62], [-6.63, -4.22, 34.81], [-8.85, -4.54, 34.06], [-13.29, 0.5, 33.03], [-15.51, 0.18, 32.28], [-13.29, 0.49, 30.45], [-15.53, 0.2, 29.68], [-6.62, -4.23, 28.72], [-8.85, -4.36, 27.88], [-7.96, -3.28, 39.14], [-10.18, -3.6, 38.35], [-9.29, -2.34, 37.4], [-11.52, -2.65, 36.62], [-9.29, -2.33, 34.81], [-11.52, -2.65, 34.06], [-7.96, -3.28, 33.03], [-10.19, -3.59, 32.29], [-7.96, -3.27, 30.47], [-10.2, -3.6, 29.69], [-9.27, -2.35, 28.78], [-11.38, -2.73, 27.7], [-10.63, -1.39, 39.14], [-12.85, -1.71, 38.35], [-11.95, -0.45, 37.4], [-14.18, -0.76, 36.62], [-11.96, -0.45, 34.81], [-14.18, -0.76, 34.06], [-10.62, -1.39, 33.03], [-12.85, -1.71, 32.28], [-10.64, -1.39, 30.42], [-12.83, -1.72, 29.62], [-11.98, -0.43, 28.67], [-14.16, -0.76, 27.92], [-1.73, -0.13, 39.14], [-3.95, -0.45, 38.35], [-3.06, 0.81, 37.4], [-5.28, 0.49, 36.62], [-3.06, 0.81, 34.81], [-5.28, 0.5, 34.06], [-1.73, -0.13, 33.03], [-3.95, -0.44, 32.28], [-1.73, -0.12, 30.45], [-3.96, -0.44, 29.7], [-3.08, 0.81, 28.66], [-5.41, 0.41, 27.87], [-4.39, 1.75, 39.14], [-6.61, 1.44, 38.35], [-5.72, 2.7, 37.4], [-7.95, 2.38, 36.62], [-5.72, 2.7, 34.81], [-7.95, 2.39, 34.06], [-4.39, 1.76, 33.03], [-6.61, 1.44, 32.28], [-4.4, 1.76, 30.41], [-6.63, 1.44, 29.64], [-5.7, 2.67, 28.62], [-7.95, 2.31, 27.84], [-7.06, 3.64, 39.14], [-9.28, 3.33, 38.35], [-8.38, 4.59, 37.4], [-2.62, -1.39, 36.62], [-8.38, 4.59, 34.81], [-2.62, -1.39, 34.06], [-7.05, 3.64, 33.03], [-9.27, 3.33, 32.28], [-7.04, 3.65, 30.43], [-9.26, 3.33, 29.68], [-8.37, 4.62, 28.67], [-2.58, -1.38, 27.95], [-11.5, 3.01, 39.14], [-5.74, -2.97, 38.35], [-4.84, -1.71, 37.4], [-7.07, -2.02, 36.62], [-4.84, -1.71, 34.81], [-7.07, -2.02, 34.06], [-11.5, 3.01, 33.03], [-5.73, -2.97, 32.29], [-11.49, 3.02, 30.46], [-5.73, -2.98, 29.7], [-4.81, -1.74, 28.76], [-7.02, -2.1, 27.85], [-6.18, -0.76, 39.14], [-8.4, -1.08, 38.35], [-7.51, 0.18, 37.4], [-9.73, -0.13, 36.62], [-7.51, 0.18, 34.81], [-9.73, -0.13, 34.06], [-6.18, -0.76, 33.03], [-8.41, -1.07, 32.29], [-6.19, -0.76, 30.44], [-8.41, -1.08, 29.68], [-7.57, 0.16, 28.69], [-9.8, -0.12, 27.89], [-8.84, 1.13, 39.14], [-11.06, 0.81, 38.35], [-10.17, 2.07, 37.4], [-12.39, 1.75, 36.62], [-10.17, 2.07, 34.81], [-12.39, 1.76, 34.06], [-8.84, 1.13, 33.03], [-11.06, 0.81, 32.28], [-8.85, 1.12, 30.43], [-11.09, 0.85, 29.63], [-10.18, 2.11, 28.61], [-12.43, 1.82, 27.81]], "largest_force_eV_per_A": 0.044}, "notes_on_the_results": {"warnings": ["BaTiO₃'s bare levels, and so the dipole, are those of its partly filled plane, and may be far from a real surface's. So may the line-up, where the crystals hardly bond.", "The Fermi level has reached r²SCAN's own conduction band, whose carriers hold it back, so the barriers are less sure. The edges are read just behind the relaxed atoms."]}, "run_times": ["structure search with the learned potential PET-MAD and D3 (248 atoms): 455 s on 16 vCPUs (Intel Xeon).", "r²SCAN+rVV10 potentials and edges of a bulk crystal in our DFT code (5 atoms): 8 s on 16 vCPUs (Intel Xeon).", "HSE06 band edges of a bulk crystal in our DFT code (5 atoms): 6 s on 16 vCPUs (AMD EPYC).", "r²SCAN+rVV10 relaxation of a slab in our DFT code, 5 runs (108 to 248 atoms): 107 to 1,045 s each on 16 vCPUs (AMD EPYC, Intel Xeon).", "r²SCAN+rVV10 single point of a slab in our DFT code, 2 runs (248 atoms): 323 to 419 s each on 60 vCPUs (AMD EPYC, Intel Xeon).", "r²SCAN+rVV10 single point of a slab in our DFT code, 3 runs (108 to 140 atoms): 95 to 178 s each on 16 vCPUs (AMD EPYC, Intel Xeon)."]}